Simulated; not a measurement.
{"series": "Selective deposition: Ru(dmpd)₂ [bis(2,4-dimethylpentadienyl)ruthenium] on a layer of AcOH [acetic acid] on each surface", "what_changes": "the surface", "about": "These values are gathered from the members' own records, and the series may have further members that aren't given here. A pair of members is compared in the methods that have both. The methods disagree on it if two put it in opposite orders, each by more than any stated margin, and it's otherwise too close to tell if one is within that margin. Signs are counted likewise. A percentage is null where the mean size is within the margin. Agreement between methods doesn't show that they're right.", "quantities": [{"quantity": "the whole precursor's adsorption energy on the full layer, in eV", "methods_and_checks": ["Plane-wave PAW DFT on slabs in the DFT code. Learned potentials proposed the structures, r²SCAN+rVV10 converged them, and any other method is a single point on those. Energies have no zero-point terms. Each member has the fastest of its searched reactions, by transition-state theory at 250 °C and 10 Pa, so the sort can change along the series. A product can fall back until its by-product leaves, or until a further step uses it up, which is assumed to take a second. An H atom that splits off an arriving molecule on a metal is assumed not to return. The layer is one packing in a small periodic cell, on an ideal slab, and a missing molecule repeats in every cell. A real layer has a range of gaps, and boundaries and dirt, and can spread aside to make room. A co-reactant can also change it, as by hydrolysing a silane's remaining ligands. So these numbers don't say whether a real film grows. No barrier in a layer has been checked against a measurement. Forty cases on layers were searched again, from another seed and with twice the effort. In r²SCAN+rVV10, 76 bound states moved by 0.06 eV on average (5% of the binding), and three were lower by 0.2 to 0.9 eV. 126 reactions' tops moved by 0.15 eV (13% of their mean distance from the gas's level): 12 were lower by 0.2 to 1.3 eV, and 14 higher by 0.2 to 1.0. So the fastest rate at 250 °C moved over a hundredfold on 17 of 75 faces. Both searches share their potentials and their rules for sites, and can miss the same path. These are calculated steps on ideal slabs, and no forecast of whether or where a film grows, even where the methods agree. A rule that we built on such steps called 22 of 50 published cases of selective deposition rightly (44%), where always saying “no selectivity” gets 25."], "members": [{"member": "amorphous Si₃N₄ with 4.3 NH₂ and 4.3 NH per nm²", "r²SCAN+rVV10": -0.81, "rev-vdW-DF2": -0.67, "optB88-vdW": -1.03, "HSE06-D3(BJ)": -0.77, "ωB97M-V": -0.95}, {"member": "bare Ru(0001)", "r²SCAN+rVV10": -0.53, "rev-vdW-DF2": -0.44, "optB88-vdW": -0.67}]}, {"quantity": "the energy of the fastest reaction's top on the full layer, from the reactants, in eV", "methods_and_checks": ["Plane-wave PAW DFT on slabs in the DFT code. Learned potentials proposed the structures, r²SCAN+rVV10 converged them, and any other method is a single point on those. Energies have no zero-point terms. Each member has the fastest of its searched reactions, by transition-state theory at 250 °C and 10 Pa, so the sort can change along the series. A product can fall back until its by-product leaves, or until a further step uses it up, which is assumed to take a second. An H atom that splits off an arriving molecule on a metal is assumed not to return. The layer is one packing in a small periodic cell, on an ideal slab, and a missing molecule repeats in every cell. A real layer has a range of gaps, and boundaries and dirt, and can spread aside to make room. A co-reactant can also change it, as by hydrolysing a silane's remaining ligands. So these numbers don't say whether a real film grows. No barrier in a layer has been checked against a measurement. Forty cases on layers were searched again, from another seed and with twice the effort. In r²SCAN+rVV10, 76 bound states moved by 0.06 eV on average (5% of the binding), and three were lower by 0.2 to 0.9 eV. 126 reactions' tops moved by 0.15 eV (13% of their mean distance from the gas's level): 12 were lower by 0.2 to 1.3 eV, and 14 higher by 0.2 to 1.0. So the fastest rate at 250 °C moved over a hundredfold on 17 of 75 faces. Both searches share their potentials and their rules for sites, and can miss the same path. These are calculated steps on ideal slabs, and no forecast of whether or where a film grows, even where the methods agree. A rule that we built on such steps called 22 of 50 published cases of selective deposition rightly (44%), where always saying “no selectivity” gets 25."], "members": [{"member": "amorphous Si₃N₄ with 4.3 NH₂ and 4.3 NH per nm²", "note": "N–H* + Ru(dmpd)₂ → N–Ru(dmpd)* + Hdmpd.", "r²SCAN+rVV10": 2.65, "rev-vdW-DF2": 2.86, "optB88-vdW": 2.44, "HSE06-D3(BJ)": 2.89, "ωB97M-V": 2.71}, {"member": "bare Ru(0001)", "note": "Ru(dmpd)₂ → C₁₄H₂₁Ru* + H*, by C–H scission. Its top is a constrained structure, and no saddle. Somewhere on its path inhibitors have moved across the face, with no barrier calculated for that.", "r²SCAN+rVV10": 4.06, "rev-vdW-DF2": 4.35, "optB88-vdW": 4.1}]}, {"quantity": "the whole precursor's adsorption energy on the layer with one molecule missing, in eV", "methods_and_checks": ["Plane-wave PAW DFT on slabs in the DFT code. Learned potentials proposed the structures, r²SCAN+rVV10 converged them, and any other method is a single point on those. Energies have no zero-point terms. Each member has the fastest of its searched reactions, by transition-state theory at 250 °C and 10 Pa, so the sort can change along the series. A product can fall back until its by-product leaves, or until a further step uses it up, which is assumed to take a second. An H atom that splits off an arriving molecule on a metal is assumed not to return. The layer is one packing in a small periodic cell, on an ideal slab, and a missing molecule repeats in every cell. A real layer has a range of gaps, and boundaries and dirt, and can spread aside to make room. A co-reactant can also change it, as by hydrolysing a silane's remaining ligands. So these numbers don't say whether a real film grows. No barrier in a layer has been checked against a measurement. Forty cases on layers were searched again, from another seed and with twice the effort. In r²SCAN+rVV10, 76 bound states moved by 0.06 eV on average (5% of the binding), and three were lower by 0.2 to 0.9 eV. 126 reactions' tops moved by 0.15 eV (13% of their mean distance from the gas's level): 12 were lower by 0.2 to 1.3 eV, and 14 higher by 0.2 to 1.0. So the fastest rate at 250 °C moved over a hundredfold on 17 of 75 faces. Both searches share their potentials and their rules for sites, and can miss the same path. These are calculated steps on ideal slabs, and no forecast of whether or where a film grows, even where the methods agree. A rule that we built on such steps called 22 of 50 published cases of selective deposition rightly (44%), where always saying “no selectivity” gets 25."], "members": [{"member": "amorphous Si₃N₄ with 4.3 NH₂ and 4.3 NH per nm²", "r²SCAN+rVV10": -0.89, "rev-vdW-DF2": -0.71, "optB88-vdW": -1.08, "HSE06-D3(BJ)": -0.87, "ωB97M-V": -1.06}, {"member": "bare Ru(0001)", "r²SCAN+rVV10": -0.6, "rev-vdW-DF2": -0.49, "optB88-vdW": -0.75}]}, {"quantity": "the energy of the fastest reaction's top on the layer with one molecule missing, from the reactants, in eV", "methods_and_checks": ["Plane-wave PAW DFT on slabs in the DFT code. Learned potentials proposed the structures, r²SCAN+rVV10 converged them, and any other method is a single point on those. Energies have no zero-point terms. Each member has the fastest of its searched reactions, by transition-state theory at 250 °C and 10 Pa, so the sort can change along the series. A product can fall back until its by-product leaves, or until a further step uses it up, which is assumed to take a second. An H atom that splits off an arriving molecule on a metal is assumed not to return. The layer is one packing in a small periodic cell, on an ideal slab, and a missing molecule repeats in every cell. A real layer has a range of gaps, and boundaries and dirt, and can spread aside to make room. A co-reactant can also change it, as by hydrolysing a silane's remaining ligands. So these numbers don't say whether a real film grows. No barrier in a layer has been checked against a measurement. Forty cases on layers were searched again, from another seed and with twice the effort. In r²SCAN+rVV10, 76 bound states moved by 0.06 eV on average (5% of the binding), and three were lower by 0.2 to 0.9 eV. 126 reactions' tops moved by 0.15 eV (13% of their mean distance from the gas's level): 12 were lower by 0.2 to 1.3 eV, and 14 higher by 0.2 to 1.0. So the fastest rate at 250 °C moved over a hundredfold on 17 of 75 faces. Both searches share their potentials and their rules for sites, and can miss the same path. These are calculated steps on ideal slabs, and no forecast of whether or where a film grows, even where the methods agree. A rule that we built on such steps called 22 of 50 published cases of selective deposition rightly (44%), where always saying “no selectivity” gets 25."], "members": [{"member": "amorphous Si₃N₄ with 4.3 NH₂ and 4.3 NH per nm²", "note": "N–H* + Ru(dmpd)₂ → N–Ru(dmpd)* + Hdmpd.", "r²SCAN+rVV10": 2.19, "rev-vdW-DF2": 2.33, "optB88-vdW": 1.9, "HSE06-D3(BJ)": 2.43, "ωB97M-V": 2.3}, {"member": "bare Ru(0001)", "note": "Ru(dmpd)₂ → C₁₄H₂₁Ru* + H*, by C–H scission. Its product has a RuC₁₄H₂₁ with no bond to the face or the layer. Whether that would stay wasn't calculated.", "r²SCAN+rVV10": 1.54, "rev-vdW-DF2": 1.77, "optB88-vdW": 1.44}]}]}